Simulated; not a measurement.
{"formula": "WMo11", "space_group": "Immm", "property": "orbital make-up of the electronic states", "method": {"name": "r²SCAN, with Löwdin's projections of the states", "program": "our DFT code", "known_error": "In our tests on 61 crystals, our DFT code and VASP agreed within 0.05 eV on a centre and 1 point on a share nine times in ten, but another choice of orbitals often changes a share by 10 to 60% of itself, and typically moves a centre by 0.1 eV, or by 0.3 for an early metal's d and 0.7 for a metal's p."}, "notes": ["Our DFT code projects the states on free atoms' orbitals, made orthogonal by Löwdin's method, and our own script averages over energy, so counts and shares are approximate.", "A shell's centre is the mean energy of the middle 80% of its filled states, over all its element's atoms, and its marks are the means around their 10% and 90% points. Its count includes its share of the bonds, so a formally empty shell has one too.", "Energies are from the Fermi level, and states are counted down to −17 eV. A shell may have gaps between its marks, so its centre is a mean and needn't be a level. Weight in a distant band can pull a mark far out, and the centre too.", "Densities of states are of both spins, and are converged to about 5%, except beside narrow peaks and in dips. Those at the Fermi level are averaged over about 0.1 eV, so beside a steep edge they take in its tail.", "The rest of the states lies in shells that aren't named, such as most elements' outer s, or in no orbital, as between the atoms. Most metals' empty p shells aren't projected on, so their neighbours' counts and shares take in part of that weight.", "These states are calculated without spin–orbit coupling, which would split W 5d."], "values": {"filled_shells": {"W 5d": {"electrons_per_atom": 4.8, "centre_eV": -3.08, "lower_mark_eV": -4.9, "upper_mark_eV": -1.2}, "Mo 4d": {"electrons_per_atom": 5.1, "centre_eV": -3.0, "lower_mark_eV": -4.8, "upper_mark_eV": -1.1}}, "states_at_the_fermi_level_per_eV_per_atom": 0.53, "mean_states_per_eV_per_atom_in_ranges_from_the_fermi_level": {"−1.5 to 0 eV": 0.56, "−0.3 to 0 eV": 0.48, "0 to 0.3 eV": 0.61, "0 to 1.5 eV": 0.93}, "shares_at_the_fermi_level_percent": {"Mo 4d": 81, "W 5d": 6, "the rest": 14}, "states_at_the_fermi_level_per_eV_per_atom_of_its_element": {"W 5d": 0.36, "Mo 4d": 0.46}}, "structure": {"cell": {"a": 4.458, "b": 6.3, "c": 13.375}, "sites": [["W", "2a", 0, 0, 0], ["Mo", "2d", 0.5, 0, 0.5], ["Mo", "4h", 0, 0.2497, 0.5], ["Mo", "4i", 0, 0, 0.3331], ["Mo", "4j", 0.5, 0, 0.1664], ["Mo", "8l", 0, 0.2501, 0.1667]], "relaxed_in": "r²SCAN", "starting_structure": "a guess, made by putting other elements into another crystal's structure, and relaxing or resizing it with learned potentials"}, "ground_state": {"method": "r²SCAN", "program": "our DFT code", "energy_above_hull_meV_per_atom": 1, "magnetic_order": "none"}, "notes_on_the_results": {"notes": ["Within 1.5 eV of the Fermi level the density of states, per eV and atom and averaged over about 0.1 eV, is highest (1.22) at +1.30 eV. Within 1.5 eV of the Fermi level it is lowest (0.46) at −0.65 eV."]}, "run_times": {"this_property": ["Our DFT code, r²SCAN single point with density of states (12 atoms, 9×9×9 k-mesh, 16×16×16 k-mesh for the density of states): 72 s on 16 vCPUs (AMD EPYC)."]}}